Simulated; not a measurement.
{"formula": "La2RhB10", "space_group": "Pbam", "property": "orbital make-up of the electronic states", "method": {"name": "r²SCAN, with Löwdin's projections of the states", "program": "our DFT code", "known_error": "In our tests on 61 crystals, our DFT code and VASP agreed within 0.05 eV on a centre and 1 point on a share nine times in ten, but another choice of orbitals often changes a share by 10 to 60% of itself, and typically moves a centre by 0.1 eV, or by 0.3 for an early metal's d and 0.7 for a metal's p."}, "notes": ["Our DFT code projects the states on free atoms' orbitals, made orthogonal by Löwdin's method, and our own script averages over energy, so counts and shares are approximate.", "A shell's centre is the mean energy of the middle 80% of its filled states, over all its element's atoms, and its marks are the means around their 10% and 90% points. Its count includes its share of the bonds, so a formally empty shell has one too.", "Energies are from the Fermi level, and states are counted down to −12 eV, or −17 for La 5d and B 2p. A shell may have gaps between its marks, so its centre is a mean and needn't be a level. Weight in a distant band can pull a mark far out, and the centre too.", "Densities of states are of both spins, and are converged to about 5%, except beside narrow peaks and in dips. Those at the Fermi level are averaged over about 0.1 eV, so beside a steep edge they take in its tail.", "The rest of the states lies in shells that aren't named, such as most elements' outer s, or in no orbital, as between the atoms. Most metals' empty p shells aren't projected on, so their neighbours' counts and shares take in part of that weight.", "The d shell of La is wide enough to take in part of the neighbours' states, so its weight in the filled states and at the Fermi level can be too high.", "The f shell of La is empty in the free atom, so its count is mixed in from other states, and its weight in the filled states and at the Fermi level depends much on the projection."], "structure": {"cell": {"a": 5.774, "b": 11.515, "c": 4.241}, "sites": [["La", "4g", 0.2072, 0.3655, 0], ["Rh", "2b", 0, 0, 0.5], ["B", "4h", 0.0561, 0.1923, 0.5], ["B", "4h", 0.1197, 0.5436, 0.5], ["B", "4h", 0.139, 0.6969, 0.5], ["B", "8i", 0.2168, 0.1175, 0.2009]], "relaxed_in": "r²SCAN", "starting_structure": "a guess, made by putting other elements into another crystal's structure, and relaxing or resizing it with learned potentials"}, "values": {"filled_shells": {"La 5d": {"electrons_per_atom": 1.7, "centre_eV": -4.18, "lower_mark_eV": -9.5, "upper_mark_eV": -0.8}, "La 4f": {"electrons_per_atom": 0.2, "centre_eV": -2.58, "lower_mark_eV": -6.3, "upper_mark_eV": -0.5}, "Rh 4d": {"electrons_per_atom": 7.9, "centre_eV": -3.5, "lower_mark_eV": -6.3, "upper_mark_eV": -1.8}, "B 2p": {"electrons_per_atom": 2.4, "centre_eV": -4.85, "lower_mark_eV": -10.7, "upper_mark_eV": -1.7}}, "states_at_the_fermi_level_per_eV_per_atom": 0.18, "mean_states_per_eV_per_atom_in_ranges_from_the_fermi_level": {"−1.5 to 0 eV": 0.16, "−0.3 to 0 eV": 0.15, "0 to 0.3 eV": 0.21, "0 to 1.5 eV": 0.19}, "shares_at_the_fermi_level_percent": {"B 2p": 41, "La 5d": 31, "Rh 4d": 17, "La 4f": 7, "the rest": 4}, "states_at_the_fermi_level_per_eV_per_atom_of_its_element": {"La 5d": 0.36, "La 4f": 0.081, "Rh 4d": 0.39, "B 2p": 0.095}}, "ground_state": {"method": "r²SCAN", "program": "our DFT code", "energy_above_hull_meV_per_atom": 0, "magnetic_order": "none"}, "notes_on_the_results": {"notes": ["Within 1.5 eV of the Fermi level the density of states, per eV and atom and averaged over about 0.1 eV, is highest (0.35) at the lower end of that range. Within 1.5 eV of the Fermi level it is lowest (0.086) at −0.75 eV."]}, "run_times": {"this_property": ["Our DFT code, r²SCAN single point with density of states (26 atoms, 162 k-points, 1,152-point k-mesh for the density of states): 53 s on 16 vCPUs (AMD EPYC)."]}}